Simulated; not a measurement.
{"material": "amorphous Si₅₈Y₃₁Al₁₁ oxide", "family": "silicate, aluminate and oxynitride glasses", "design": {"Al": 11, "Mg": 0, "Sr": 0, "La": 0, "Y": 31, "Sc": 0, "Ta": 0, "Ti": 0, "nitrogen": 0}, "nominal_atomic_percent": {"Si": 20.79, "Y": 11.11, "Al": 3.94, "O": 64.16}, "method": "One small cell of this glass, which a learned potential quenched from the melt. r²SCAN in the DFT code relaxed the atoms without spin, in a cell whose volume the potential had set, and HSE06 was run on the result. A gap lies between a cell's highest filled and lowest empty levels at Γ, so tail and defect states count. The formation energy is from the elements' crystals and O₂ and N₂ molecules, with no correction. The quench is many orders of magnitude faster than any real melt's, and the glass has no hydrogen or pores, so a deposited film may be denser or lighter. This composition may crystallise or unmix when it is really melted.", "check_against_measurements": "None of these values has been checked against measurements.", "atoms_in_the_cell": {"Al": 3, "O": 52, "Si": 17, "Y": 9}, "shows_crystalline_order": false, "formation_energy_ev_per_atom": -3.197, "r2scan_gap_ev": 4.503, "hse06_gap_ev": 5.556, "relaxation": {"converged": true, "steps": 5, "energy_change_ev": -0.089, "largest_force_left_ev_per_angstrom": 0.063}, "structure_from_the_learned_potential": {"cubic_cell_side_angstrom": 10.406, "positions_angstrom": {"Al": [[4.85, 6.886, 6.271], [5.97, 8.539, 0.69], [0.962, 6.905, 0.941]], "O": [[7.5, 9.424, 0.574], [0.783, 6.814, 5.589], [5.077, 7.364, 4.61], [9.479, 6.228, 7.843], [0.682, 7.9, 2.476], [7.608, 1.085, 2.115], [2.53, 6.189, 0.357], [4.779, 9.567, 10.284], [1.324, 4.618, 6.966], [3.237, 6.166, 6.157], [2.257, 3.755, 1.348], [10.09, 8.761, 7.746], [7.642, 8.317, 4.082], [5.64, 8.45, 2.364], [3.755, 1.429, 9.462], [0.415, 0.035, 1.927], [1.763, 8.578, 0.381], [7.193, 5.194, 0.393], [6.836, 1.919, 4.564], [7.234, 8.735, 6.932], [2.902, 5.744, 2.927], [7.69, 4.173, 8.09], [5.578, 3.203, 6.785], [9.969, 9.354, 5.016], [5.367, 10.121, 5.571], [5.4, 7.064, 10.28], [6.056, 5.807, 6.814], [4.725, 8.226, 7.412], [10.131, 2.869, 1.033], [8.041, 3.694, 3.009], [0.038, 2.605, 5.778], [5.704, 0.218, 8.075], [4.677, 4.82, 1.132], [1.59, 6.98, 8.15], [9.313, 1.444, 3.769], [0.138, 5.342, 1.449], [0.661, 3.436, 3.415], [1.129, 1.287, 9.768], [2.394, 9.74, 8.441], [6.252, 1.343, 10.36], [5.243, 4.703, 9.016], [6.909, 6.166, 3.015], [8.885, 1.104, 10.1], [4.194, 2.355, 4.76], [2.672, 9.122, 5.422], [2.137, 1.548, 7.335], [10.122, 7.103, 10.076], [1.659, 1.234, 4.528], [8.427, 5.35, 5.1], [9.989, 3.286, 8.918], [2.847, 9.344, 2.684], [5.978, 4.317, 4.468]], "Si": [[6.289, 7.596, 3.548], [10.4, 7.409, 8.514], [0.306, 2.091, 4.277], [6.172, 4.476, 7.689], [5.653, 2.905, 5.174], [10.172, 2.09, 9.991], [7.596, 0.637, 0.519], [1.718, 6.143, 6.707], [1.494, 9.283, 1.809], [7.879, 2.122, 3.335], [5.805, 9.441, 6.944], [7.392, 4.931, 3.922], [0.719, 3.87, 1.845], [5.115, 0.567, 9.513], [3.148, 5.137, 1.475], [2.364, 0.893, 8.806], [5.673, 5.436, 0.018]], "Y": [[8.808, 7.727, 5.962], [2.41, 3.04, 5.925], [3.785, 0.138, 4.279], [9.036, 5.023, 9.959], [3.379, 7.983, 9.362], [1.071, 9.99, 6.443], [9.462, 4.221, 6.805], [9.204, 9.56, 3.086], [2.407, 7.449, 4.092]]}}, "structure_relaxed_by_dft": {"cubic_cell_side_angstrom": 10.406, "positions_angstrom": {"Al": [[4.866, 6.887, 6.282], [5.96, 8.539, 0.68], [0.976, 6.911, 0.944]], "O": [[7.484, 9.442, 0.589], [0.811, 6.86, 5.59], [5.089, 7.368, 4.62], [9.479, 6.217, 7.847], [0.698, 7.905, 2.467], [7.582, 1.114, 2.107], [2.562, 6.206, 0.403], [4.763, 9.571, 10.278], [1.308, 4.633, 6.95], [3.253, 6.152, 6.168], [2.278, 3.741, 1.304], [10.09, 8.742, 7.737], [7.652, 8.306, 4.076], [5.643, 8.418, 2.353], [3.73, 1.448, 9.488], [0.481, 0.047, 1.983], [1.771, 8.597, 0.371], [7.211, 5.241, 0.384], [6.835, 1.929, 4.581], [7.197, 8.737, 6.923], [2.881, 5.68, 2.958], [7.694, 4.183, 8.14], [5.625, 3.196, 6.813], [9.972, 9.349, 5.003], [5.363, 10.125, 5.537], [5.4, 7.065, 10.264], [6.066, 5.818, 6.849], [4.699, 8.244, 7.406], [10.125, 2.914, 0.963], [8.028, 3.691, 3.04], [0.032, 2.643, 5.72], [5.663, 0.235, 8.057], [4.711, 4.83, 1.169], [1.6, 6.981, 8.15], [9.302, 1.414, 3.768], [0.165, 5.34, 1.451], [0.67, 3.382, 3.347], [1.103, 1.242, 9.778], [2.416, 9.756, 8.429], [6.234, 1.349, 10.342], [5.242, 4.69, 9.04], [6.896, 6.154, 3.015], [8.864, 1.111, 10.097], [4.186, 2.361, 4.817], [2.681, 9.158, 5.413], [2.096, 1.568, 7.361], [10.137, 7.092, 10.073], [1.653, 1.226, 4.531], [8.402, 5.342, 5.118], [9.994, 3.24, 8.858], [2.881, 9.296, 2.683], [5.96, 4.315, 4.486]], "Si": [[6.295, 7.587, 3.552], [10.4, 7.396, 8.508], [0.307, 2.075, 4.243], [6.179, 4.481, 7.716], [5.649, 2.906, 5.205], [10.158, 2.081, 9.956], [7.569, 0.649, 0.517], [1.726, 6.159, 6.706], [1.527, 9.277, 1.814], [7.873, 2.12, 3.347], [5.775, 9.458, 6.928], [7.368, 4.93, 3.941], [0.743, 3.865, 1.799], [5.088, 0.572, 9.504], [3.165, 5.122, 1.491], [2.357, 0.903, 8.817], [5.681, 5.441, 0.027]], "Y": [[8.781, 7.743, 5.976], [2.375, 3.04, 5.933], [3.78, 0.151, 4.253], [9.049, 5.008, 9.956], [3.38, 7.987, 9.342], [1.081, 9.981, 6.442], [9.445, 4.218, 6.808], [9.234, 9.529, 3.087], [2.434, 7.436, 4.096]]}}, "run_times": ["a learned potential's quench at 7 K/ps in LAMMPS, 4 melts to a run, 4 runs (399 atoms): 3,624 to 4,069 s each on 4 vCPUs (AMD EPYC).", "a learned potential's quench of 6 small cells in LAMMPS (81 atoms): 342 s on 4 vCPUs (AMD EPYC).", "r²SCAN relaxation, 6 runs (78 to 81 atoms): 40 to 54 s each on 16 vCPUs (Intel Xeon).", "r²SCAN single point, 6 runs (78 to 81 atoms): 8 to 14 s each on 16 vCPUs (Intel Xeon).", "HSE06 single point, 6 runs (78 to 81 atoms): 18 to 33 s each on 16 vCPUs (Intel Xeon)."]}